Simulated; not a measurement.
{"formula": "La2(SO4)3", "space_group": "C2/c", "property": "Bader charges", "method": {"name": "r²SCAN, with Bader's analysis of the density", "program": "our DFT code", "known_error": "In our tests on over 100 crystals, our DFT code's and VASP's mean charges of an element differed by 0.01 e in the median, and by about 0.3 e at most, in perchlorates, where our DFT code's match a calculation with all the electrons."}, "notes": ["A Bader charge is not an oxidation state: in a salt it's usually smaller, and in an alloy it also counts how the atoms share the space.", "Our own script averages the atoms' charges, and gives any maximum of the density on a bond between two like atoms of a non-metal or metalloid to those atoms.", "The remaining notes are on the crystal's structure and ground state.", "The gap in r²SCAN is typically 20 to 30% too narrow, by our tests."], "caution": "The crystal's structure or ground state is in some doubt; see the notes after the results.", "structure": {"cell": {"a": 21.869, "b": 6.804, "c": 7.08, "beta": 107.32}, "sites": [["La", "8f", 0.1316, 0.1497, 0.1309], ["S", "4e", 0, 0.1637, 0.25], ["S", "8f", 0.1837, 0.3131, 0.6792], ["O", "8f", 0.0218, 0.2818, 0.1092], ["O", "8f", 0.0554, 0.0353, 0.3526], ["O", "8f", 0.1482, 0.4978, 0.6266], ["O", "8f", 0.1532, 0.1897, 0.8024], ["O", "8f", 0.1776, 0.193, 0.4997], ["O", "8f", 0.2494, 0.1505, 0.2117]], "relaxed_in": "r²SCAN", "starting_structure": "a guess, made by putting other elements into another crystal's structure, and relaxing or resizing it with learned potentials"}, "values": {"mean_charges_e": {"La": 2.37, "S": 4.11, "O": -1.42}, "mean_basin_volumes_Å3": {"La": 18.0, "S": 3.5, "O": 16.1}}, "ground_state": {"method": "r²SCAN", "program": "our DFT code", "energy_above_hull_meV_per_atom": 0, "magnetic_order": "none"}, "notes_on_the_results": {"notes": ["The basins leave out 5% of the cell, where the density is under 0.001 electrons per bohr³.", "The remaining notes are on the crystal's structure and ground state.", "Learned potentials relaxed some other structures of this formula and put them higher, and DFT didn't calculate them, so one may still be lower."]}, "run_times": {"this_property": ["Our DFT code, r²SCAN single point with Bader charges (34 atoms, 96 k-points): 43 s on 16 vCPUs (AMD EPYC)."]}}